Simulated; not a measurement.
{"formula": "K5Cd3F12", "space_group": "P-62m", "property": "plasma frequency and Fermi velocity", "method": {"name": "r²SCAN", "program": "The DFT code and BoltzTraP2 26.3.1", "known_error": "In our tests on 28 metals, its plasma frequencies missed the measured ones by 13% in the median and were mostly too high, most of all in the magnets Fe and FeSn, at 1.7 and 2.6 times the measured."}, "notes": ["BoltzTraP2 interpolated the bands from 168 irreducible k-points. The sums over the Fermi surface are at 300 K, without spin–orbit coupling. The plasma frequency is Drude's, unscreened. All electrons are taken to have one mean free path λ, which isn't calculated. Correlations that make electrons heavier are left out.", "These are the figures of the magnetic order that is given, and can change much with that order.", "The remaining notes are on the crystal's structure and ground state.", "r²SCAN can give a metal moments that are too large, or that the real one lacks, and can choose the wrong order."], "caution": "The crystal's structure or ground state is in some doubt; see the notes after the results.", "values": {"plasma_frequency_eV": 0.42, "rms_fermi_velocity_1e5_m_per_s": 0.43, "resistivity_times_mean_free_path_1e-16_ohm_m2": 132, "lowest_plasma_frequency_eV": 0.22, "highest_plasma_frequency_eV": 0.66, "resistivity_times_mean_free_path_along_best_axis_1e-16_ohm_m2": 60.3, "resistivity_times_mean_free_path_along_worst_axis_1e-16_ohm_m2": 331, "spin_polarisation_of_current_percent": -100}, "structure": {"cell": {"a": 10.523, "c": 3.552}, "sites": [["K", "2c", "1/3", "2/3", 0], ["K", "3f", 0.2812, 0, 0], ["Cd", "3g", 0.658, 0, 0.5], ["F", "3f", 0.5282, 0, 0], ["F", "3f", 0.7919, 0, 0], ["F", "6k", 0.2114, 0.4451, 0.5]], "relaxed_in": "r²SCAN", "starting_structure": "a guess, made by putting other elements into another crystal's structure, and relaxing or resizing it with learned potentials"}, "ground_state": {"method": "r²SCAN", "program": "dft", "energy_above_hull_meV_per_atom": 12, "magnetic_order": "ferromagnetic", "kind_of_order_is_decided_in_this_method": false}, "notes_on_the_results": {"notes": ["The plasma frequency is 0.22 eV in the ab plane and 0.66 along c, with a root mean square of 0.42.", "The resistivity times λ is 331 × 10⁻¹⁶ Ω m² in the ab plane and 60.3 along c, with a harmonic mean of 132.", "The mean plasma frequency is 0.00 eV for the majority spin and 0.42 eV for the minority spin, which add in squares. In these sums the two spins have 0.00 and 0.62 states per eV and atom. With one relaxation time, the current's spin polarisation is 100%, in favour of the minority spin.", "The remaining notes are on the crystal's structure and ground state.", "The magnetic order is undecided, since a rougher run with opposed spins, which are slight within the atomic spheres, ended near or below parallel spins and wasn't followed up.", "The crystal's carriers and moments are those of holes in its anions' p bands. A functional without exact exchange spreads such holes too far, and so can a hybrid on the same symmetric structure. A real crystal would probably trap them, on single anions or in bonds between two, and not be a magnetic metal."]}, "run_times": {"this_property": ["r²SCAN single point with band energies, 5 runs (20 atoms, 350 k-points, spin-polarised): from 24 s (bands at 35 k-points) to 2.6 min (bands at 320 k-points) on 16 vCPUs, summing to 7.6 min.", "BoltzTraP2, band interpolation and Boltzmann transport, 3 runs (20 atoms, 12 bands): from 5 s (80 irreducible k-points) to 6 s (168 irreducible k-points) on 4 vCPUs (AMD EPYC), summing to 17 s.", "Together these used 2.0 vCPU-hours."]}}